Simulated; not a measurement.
{"material": "amorphous Al₄₄Si₃₂Sc₂₄ oxide", "family": "silicate, aluminate and oxynitride glasses", "design": {"Al": 44, "Mg": 0, "Sr": 0, "La": 0, "Y": 0, "Sc": 24, "Ta": 0, "Ti": 0, "nitrogen": 0}, "nominal_atomic_percent": {"Al": 16.54, "Si": 12.03, "Sc": 9.02, "O": 62.41}, "method": "One small cell of this glass, which a learned potential quenched from the melt. r²SCAN in the DFT code relaxed the atoms without spin, in a cell whose volume the potential had set, and HSE06 was run on the result. A gap lies between a cell's highest filled and lowest empty levels at Γ, so tail and defect states count. The formation energy is from the elements' crystals and O₂ and N₂ molecules, with no correction. The quench is many orders of magnitude faster than any real melt's, and the glass has no hydrogen or pores, so a deposited film may be denser or lighter. This composition may crystallise or unmix when it is really melted.", "check_against_measurements": "None of these values has been checked against measurements.", "atoms_in_the_cell": {"Al": 13, "O": 48, "Sc": 7, "Si": 9}, "shows_crystalline_order": false, "formation_energy_ev_per_atom": -3.187, "r2scan_gap_ev": 4.631, "hse06_gap_ev": 6.085, "relaxation": {"converged": true, "steps": 8, "energy_change_ev": -0.092, "largest_force_left_ev_per_angstrom": 0.051}, "structure_from_the_learned_potential": {"cubic_cell_side_angstrom": 9.916, "positions_angstrom": {"Al": [[7.57, 0.972, 3.993], [9.801, 5.21, 9.579], [0.875, 2.173, 0.518], [4.677, 0.471, 3.609], [2.2, 7.027, 2.187], [5.08, 3.153, 4.454], [0.261, 7.162, 7.122], [6.215, 0.353, 8.33], [6.771, 8.379, 3.035], [2.986, 5.392, 7.039], [1.717, 7.244, 4.747], [8.17, 0.224, 0.861], [2.739, 4.532, 0.235]], "O": [[6.685, 6.747, 9.383], [6.216, 4.291, 8.364], [5.407, 8.855, 4.083], [2.007, 8.409, 1.091], [7.889, 9.5, 4.985], [3.212, 7.003, 3.713], [4.215, 0.899, 1.995], [7.517, 0.025, 2.465], [3.66, 3.032, 0.425], [2.544, 3.591, 6.938], [8.611, 2.289, 4.046], [3.442, 5.061, 8.677], [4.463, 6.105, 6.401], [8.914, 4.904, 3.841], [1.05, 3.944, 0.105], [5.059, 3.331, 6.21], [9.099, 1.64, 0.391], [3.975, 3.357, 3.056], [9.703, 5.724, 7.951], [6.917, 7.101, 5.888], [8.023, 7.237, 3.152], [1.808, 2.124, 1.978], [0.781, 6.751, 3.229], [1.872, 6.551, 6.382], [3.013, 5.656, 1.503], [9.368, 9.045, 0.199], [1.58, 8.966, 4.862], [7.978, 3.887, 6.117], [1.565, 0.97, 9.282], [6.736, 9.42, 9.866], [4.671, 1.155, 8.442], [4.517, 8.325, 9.308], [1.221, 8.268, 8.462], [0.589, 3.471, 5.326], [0.064, 2.608, 7.767], [5.945, 1.647, 4.08], [8.936, 8.598, 7.248], [6.268, 9.127, 7.013], [8.197, 4.519, 9.835], [1.477, 1.125, 6.473], [7.683, 1.285, 8.087], [3.442, 0.977, 4.712], [5.738, 7.661, 1.76], [3.385, 9.211, 6.739], [5.795, 4.853, 1.106], [0.375, 6.576, 0.589], [5.793, 4.785, 4.188], [9.621, 7.015, 5.365]], "Sc": [[9.733, 0.459, 8.305], [4.868, 7.98, 5.906], [4.774, 5.561, 2.637], [6.239, 5.121, 6.129], [8.092, 3.217, 8.074], [4.401, 3.128, 8.115], [3.11, 9.616, 8.801]], "Si": [[7.637, 8.538, 6.25], [3.411, 2.307, 1.896], [2.473, 0.109, 5.631], [5.86, 7.982, 0.172], [0.742, 8.073, 0.12], [9.2, 6.487, 3.889], [6.667, 5.146, 9.734], [8.963, 3.629, 4.814], [1.204, 2.754, 6.616]]}}, "structure_relaxed_by_dft": {"cubic_cell_side_angstrom": 9.916, "positions_angstrom": {"Al": [[7.591, 0.972, 4.002], [9.789, 5.202, 9.586], [0.877, 2.157, 0.549], [4.685, 0.468, 3.616], [2.177, 6.999, 2.159], [5.093, 3.143, 4.473], [0.243, 7.14, 7.113], [6.216, 0.384, 8.346], [6.738, 8.362, 3.01], [2.981, 5.415, 7.039], [1.716, 7.242, 4.726], [8.194, 0.191, 0.878], [2.722, 4.524, 0.217]], "O": [[6.691, 6.74, 9.376], [6.206, 4.282, 8.379], [5.399, 8.84, 4.095], [2.037, 8.41, 1.074], [7.93, 9.537, 5.033], [3.195, 6.954, 3.691], [4.24, 0.917, 2.004], [7.501, 0.013, 2.475], [3.656, 3.037, 0.422], [2.529, 3.601, 6.947], [8.632, 2.301, 3.996], [3.44, 5.073, 8.673], [4.469, 6.123, 6.402], [8.895, 4.914, 3.824], [1.039, 3.924, 0.093], [5.064, 3.334, 6.23], [9.109, 1.61, 0.404], [3.995, 3.364, 3.061], [9.702, 5.694, 7.95], [6.902, 7.136, 5.887], [8.011, 7.246, 3.147], [1.825, 2.116, 2.0], [0.759, 6.775, 3.219], [1.869, 6.569, 6.375], [3.009, 5.636, 1.488], [9.385, 9.015, 0.213], [1.583, 8.965, 4.87], [7.967, 3.88, 6.086], [1.577, 0.972, 9.29], [6.752, 9.419, 9.858], [4.661, 1.164, 8.478], [4.528, 8.31, 9.262], [1.223, 8.274, 8.453], [0.58, 3.49, 5.327], [0.05, 2.595, 7.76], [5.955, 1.635, 4.114], [8.922, 8.573, 7.285], [6.273, 9.163, 7.024], [8.184, 4.516, 9.824], [1.479, 1.137, 6.464], [7.67, 1.321, 8.091], [3.439, 0.985, 4.704], [5.716, 7.676, 1.728], [3.383, 9.23, 6.746], [5.794, 4.873, 1.121], [0.447, 6.556, 0.574], [5.79, 4.777, 4.21], [9.608, 7.006, 5.362]], "Sc": [[9.76, 0.464, 8.321], [4.888, 8.002, 5.953], [4.714, 5.492, 2.642], [6.227, 5.138, 6.121], [8.098, 3.242, 8.024], [4.39, 3.137, 8.117], [3.118, 9.601, 8.807]], "Si": [[7.641, 8.56, 6.271], [3.421, 2.309, 1.896], [2.467, 0.12, 5.629], [5.867, 7.981, 0.145], [0.772, 8.066, 0.116], [9.19, 6.499, 3.883], [6.662, 5.142, 9.746], [8.966, 3.631, 4.791], [1.193, 2.761, 6.615]]}}, "run_times": ["a learned potential's quench at 7 K/ps in LAMMPS, 4 melts to a run, 4 runs (399 atoms): 4,162 to 4,212 s each on 4 vCPUs (AMD EPYC).", "a learned potential's quench of 6 small cells in LAMMPS (80 atoms): 238 s on 4 vCPUs (AMD EPYC).", "r²SCAN relaxation, 6 runs (77 to 80 atoms): 22 to 66 s each on 16 vCPUs (AMD EPYC, Intel Xeon).", "r²SCAN single point, 6 runs (77 to 80 atoms): 7 to 12 s each on 16 vCPUs (AMD EPYC, Intel Xeon).", "HSE06 single point, 6 runs (77 to 80 atoms): 12 to 17 s each on 16 vCPUs (AMD EPYC)."]}